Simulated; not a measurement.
{"subject": "a clean grain boundary", "material": "RhAl (CsCl type)", "boundary": "Σ19 (331)[1-10] symmetric tilt boundary", "method": "Plane-wave PAW DFT in our DFT code, at 0 K, without vibrations or spin–orbit coupling. The cell is a periodic bicrystal of 72 atoms, with two equivalent boundaries about 13 Å apart. r²SCAN relaxed its atoms (to 0.01 eV/Å, from a shaken start in place of the program's test for saddles) and its third vector, with the other two held at r²SCAN's bulk lattice. The boundary's energy is the bicrystal's excess over the perfect crystal, on the same k-points in the plane. The work of separation is the energy to part one boundary into two faces in the same repeat, so it has no plastic work and no larger reconstruction. The faces are as the cut leaves them, and may keep part of the boundary. r²SCAN relaxed the faces on a coarser mesh, and their energy is on the bicrystal's. The values in PBEsol and RPBE are single points on r²SCAN's structures, scaled evenly to each method's own bulk volume. The bicrystal's mesh has 80 k-points, a Gaussian smearing of 0.15 eV is extrapolated to none, and the smooth cutoff's middle is 450 eV in r²SCAN, 450 eV in PBEsol and 450 eV in RPBE. The search for lower electronic states was on for these energies.", "search": "Potentials only proposed the structures. 782 trials, many with annealing, varied the grains' slide and the boundary's number of atoms, in repeats of up to 2 coincidence cells, at the crystal's own composition. Most ran on the learned potential NEP89, and the learned potential PET-MAD ranked the best. The first two searches, which were independent, ended on the same energy. r²SCAN relaxed 5 candidates, and this is the lowest that ended soundly, or the simplest within 0.003 J/m² plus 0.7% of it. The cut is the weakest that the potential found among 62 flat and wavy ones.", "lab_check": "Our energies of conducting compounds' boundaries have no lab check, as we found no usable measurement.", "our_tests": "These are of samples from all our crystals. Of 62 boundaries searched again, about three times as long and from other seeds, 4 fell by 3 to 5% in energy and no other by over 1%. In 30, grains 1.7 times as thick changed the energy by 1.3% on average (at most 6.5%), and the excess volume by 0.03 Å (10% of its mean). Relaxing 13 again, with no symmetry and the program's own tolerances and test for saddles, left 12 within 0.5%, while one grain of the other transformed. On six, VASP's r²SCAN was within 3% of our DFT code's in the work of separation, and in the energy within 4%, or 0.003 J/m² for a twin of 0.02.", "doubts": ["Its work of separation is an upper bound, as a larger repeat or a further search may find a weaker cut."], "geometry": {"relation": "The upper grain is the lower one turned by 180° about the boundary's normal.", "disorientation_deg": 26.5, "lower_grain's_directions": {"x": "[1-10]", "y": "[11-6]"}, "r²SCAN_lattice_constants_A": [2.979, 2.979, 2.979], "in_series": ["symmetric tilt about [1-10], at 153.5° (the tilt angle, which is 0° on (001))"]}, "boundary_energy_J_m2": {"r²SCAN": 1.696, "PBEsol": 1.669, "RPBE": 1.444}, "work_of_separation_J_m2": {"r²SCAN": 2.85, "PBEsol": 3.02, "RPBE": 2.3}, "agreement": "The methods agree on the sign of the boundary's energy, and span 15% of r²SCAN's value. The methods agree on the sign of the work of separation, and span 25% of r²SCAN's value.", "r²SCAN_form": {"about": "A bond joins unlike atoms within 3.22 Å, so any between like atoms go uncounted. An atom is disturbed if its nearest shells, of twelve or more atoms, lie, as a root mean square, over a tenth of the shortest bond from their places in either grain. A hole's radius is the distance from its middle to the nearest nucleus. Counts are for one boundary.", "excess_volume_A3_per_A2": 0.45, "repeat_in_coincidence_cells": 1, "repeat's_area_A2": 38.7, "the_boundary's_plane_is": "no mirror or glide plane", "disturbed_atoms_per_nm2": 33.6, "net_bonds_missing_per_nm2": 15.5, "bonds_cut_in_separation_per_nm2": 20.7, "shortest_distances_A": {"bicrystal": {"Al–Al": 2.69, "Al–Rh": 2.35, "Rh–Rh": 2.75}, "bulk": {"Al–Al": 2.98, "Al–Rh": 2.58, "Rh–Rh": 2.98}}, "roomiest_hole's_radius_A": {"bicrystal": 2.16, "bulk": 1.67}}, "r²SCAN_sites": {"about": "The 12 most disturbed of the boundary's unlike sites, and then the bulk's.", "columns": ["element", "height_over_the_boundary_A", "in_each_repeat", "bonds", "shortest_bond_A", "mean_bond_A", "voronoi_volume_A3", "bader_charge_e"], "rows": [["Rh", 0.33, 1, 6, 2.35, 2.44, 12.6, -2.5], ["Al", -0.97, 1, 5, 2.42, 2.57, 16.4, 1.78], ["Rh", 1.23, 1, 6, 2.47, 2.58, 16.4, -1.9], ["Al", 1.72, 1, 7, 2.41, 2.54, 13.4, 2.01], ["Al", 0.35, 1, 8, 2.59, 2.83, 16.5, 1.69], ["Al", 0.36, 1, 8, 2.52, 2.56, 13.1, 2.09], ["Rh", -2.66, 1, 8, 2.42, 2.6, 13.4, -2.76], ["Rh", -1.39, 1, 7, 2.44, 2.59, 14.4, -1.82], ["Rh", 0.39, 1, 8, 2.59, 2.65, 14.3, -1.99], ["Al", -1.93, 1, 7, 2.55, 2.67, 15.8, 1.93], ["Rh", 2.09, 1, 7, 2.46, 2.57, 13.9, -1.74], ["Al", -2.93, 1, 7, 2.47, 2.57, 14.0, 2.07], ["Rh", "bulk", null, 8, 2.58, 2.58, 13.2, -2.15], ["Al", "bulk", null, 8, 2.58, 2.58, 13.2, 2.15]]}, "r²SCAN_other_forms": [{"repeat_in_coincidence_cells": 1, "boundary_energy_J_m2": 1.748, "excess_volume_A3_per_A2": 0.48}, {"repeat_in_coincidence_cells": 2, "boundary_energy_J_m2": 1.782, "excess_volume_A3_per_A2": 0.42}], "r²SCAN_structure": {"about": "The relaxed bicrystal, in Cartesian Å. One boundary lies at z = 12.75, and the other at about 0.", "cell": [[4.212, 0.0, 0.0], [2.106, 9.18, 0.0], [0.0, 0.0, 25.509]], "atoms": ["Rh 3.16 6.12 0.33", "Al 1.05 1.63 0.35", "Al 5.27 4.70 0.36", "Rh 3.16 3.14 0.39", "Rh 3.16 0.25 1.23", "Al 3.16 8.08 1.72", "Rh 5.27 6.57 2.09", "Al 3.16 5.03 2.43", "Rh 1.05 3.59 2.62", "Al 3.16 2.15 2.82", "Rh 1.05 0.78 3.34", "Al 5.27 8.52 3.65", "Rh 3.16 7.04 4.07", "Al 5.27 5.58 4.35", "Rh 3.16 4.10 4.71", "Al 1.05 2.68 5.02", "Rh 3.16 1.25 5.36", "Al 3.16 8.98 5.72", "Rh 5.27 7.52 6.06", "Al 3.16 6.08 6.40", "Rh 5.27 4.62 6.74", "Al 3.16 3.17 7.11", "Rh 1.05 1.73 7.41", "Al 3.16 0.27 7.75", "Rh 3.16 7.99 8.09", "Al 5.27 6.57 8.46", "Rh 3.16 5.15 8.78", "Al 1.05 3.68 9.15", "Rh 3.16 2.19 9.43", "Al 1.05 0.71 9.83", "Rh 5.27 8.48 10.09", "Al 3.16 7.23 10.83", "Rh 5.27 5.73 10.91", "Al 3.16 4.25 11.06", "Rh 1.05 2.65 11.36", "Al 3.16 1.02 11.79", "Rh 3.16 3.06 13.09", "Al 5.27 7.55 13.11", "Al 1.05 4.48 13.11", "Rh 3.16 6.04 13.15", "Rh 3.16 8.93 13.98", "Al 3.16 1.10 14.48", "Rh 1.05 2.61 14.85", "Al 3.16 4.15 15.18", "Rh 5.27 5.59 15.37", "Al 3.16 7.03 15.57", "Rh 5.27 8.41 16.09", "Al 1.05 0.66 16.40", "Rh 3.16 2.14 16.83", "Al 1.05 3.60 17.10", "Rh 3.16 5.08 17.47", "Al 5.27 6.50 17.78", "Rh 3.16 7.93 18.11", "Al 3.16 0.20 18.47", "Rh 1.05 1.66 18.82", "Al 3.16 3.10 19.15", "Rh 1.05 4.56 19.50", "Al 3.16 6.01 19.86", "Rh 5.27 7.45 20.16", "Al 3.16 8.91 20.51", "Rh 3.16 1.19 20.85", "Al 1.05 2.61 21.22", "Rh 3.16 4.03 21.54", "Al 5.27 5.50 21.91", "Rh 3.16 6.99 22.18", "Al 5.27 8.47 22.58", "Rh 1.05 0.70 22.85", "Al 3.16 1.95 23.58", "Rh 1.05 3.45 23.66", "Al 3.16 4.93 23.81", "Rh 5.27 6.53 24.12", "Al 3.16 8.16 24.54"]}, "run_times": ["search for the boundary's low forms, on the learned potential NEP89 (in LAMMPS) and the learned potential PET-MAD, 2 runs: 289 to 802 s each on 16 vCPUs (AMD EPYC).", "r²SCAN relaxation of the bulk, in our DFT code (2 atoms): 17 s on 16 vCPUs (AMD EPYC).", "r²SCAN relaxation of one form of the boundary, with single points of it and of the perfect crystal, in our DFT code, 3 runs (68 to 72 atoms): 174 to 252 s each on 16 vCPUs (AMD EPYC).", "r²SCAN relaxation of one form of the boundary, with single points of it and of the perfect crystal, in our DFT code, 2 runs (140 to 144 atoms): 253 to 340 s each on 32 vCPUs (AMD EPYC).", "r²SCAN single points of the bicrystal and the perfect crystal, in our DFT code, 2 runs (72 atoms): 520 to 611 s each on 16 vCPUs (AMD EPYC).", "search for the weakest cut, on the learned potential PET-MAD (72 atoms): 71 s on 16 vCPUs (AMD EPYC).", "r²SCAN relaxation and single point of the cleaved cell, in our DFT code (72 atoms): 795 s on 16 vCPUs (AMD EPYC).", "PBEsol relaxation of the bulk, in our DFT code (2 atoms): 13 s on 16 vCPUs (AMD EPYC).", "PBEsol single points of the bicrystal and the perfect crystal, in our DFT code (72 atoms): 237 s on 16 vCPUs (AMD EPYC).", "PBEsol single point of the cleaved cell, in our DFT code (72 atoms): 483 s on 16 vCPUs (Intel Xeon).", "RPBE relaxation of the bulk, in our DFT code (2 atoms): 14 s on 16 vCPUs (AMD EPYC).", "RPBE single points of the bicrystal and the perfect crystal, in our DFT code (72 atoms): 268 s on 16 vCPUs (AMD EPYC).", "RPBE single point of the cleaved cell, in our DFT code (72 atoms): 321 s on 16 vCPUs (AMD EPYC).", "r²SCAN single points of the bicrystal and the perfect crystal, in our DFT code (144 atoms): 1,109 s on 32 vCPUs (AMD EPYC)."]}